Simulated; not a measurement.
{"formula": "Rb2NaCmF6", "space_group": "I4/m", "property": "magnetic ordering temperature, exchange couplings and magnons", "method": {"name": "r²SCAN fit to collinear orders' energies, with a classical Monte Carlo", "program": "The DFT code and UppASD 6.0.2", "known_error": "Our tests had too few crystals with such spins to give its error."}, "notes": ["These values belong to the calculated collinear order, which may well not be the real one, and another order would have others.", "The couplings are from the energies of collinear orders, with the relaxed crystal held. 14 runs were made, in cells of up to 40 atoms. The k-meshes have 12 to 36 points.", "The remaining notes are on the crystal's structure and ground state.", "Nearly all the compounds of Cm from which the hull is built are copies of like elements' compounds, so a missing competing phase is likelier than usual.", "The gap of a halide in r²SCAN is typically 25 to 35% too narrow, by our tests.", "With spin–orbit coupling a gap in r²SCAN is usually too narrow, so it needn't be nearer the real one than the gap without.", "r²SCAN can choose the wrong magnetic order, or give one to a crystal that really has none."], "caution": "Some of these results are doubtful; see the notes after them.", "values": {"curie_temperature_K": null}, "structure": {"cell": {"a": 6.299, "c": 9.123}, "sites": [["Rb", "4d", 0, 0.5, 0.25], ["Na", "2a", 0, 0, 0], ["Cm", "2b", 0, 0, 0.5], ["F", "4e", 0, 0, 0.2514], ["F", "8h", 0.2002, 0.3015, 0]], "relaxed_in": "r²SCAN", "starting_structure": "a guess, made by putting other elements into another crystal's structure, with its cell estimated from like compounds, by learned potentials and a fit to DFT's volumes"}, "ground_state": {"method": "r²SCAN", "program": "dft", "energy_above_hull_meV_per_atom": 40, "magnetic_order": "ferromagnetic", "kind_of_order_is_decided_in_this_method": false}, "notes_on_the_results": {"notes": ["Because of the f moments of Cm, none of the figures below is given as a value.", "They are fitted to E = −Σ J e·e over pairs of unit vectors, so a positive J favours parallel spins. There are 4 couplings, out to 9.1 Å, which take in those of longer bonds. The fit misses the energies by 0.00 meV per spin, where those energies span 0.02 meV per spin. The spins are Cm 7.0 μB, by the orders' net moments. Spin–orbit coupling is left out, and the functional describes the f moments of Cm badly, so what follows may be far from the truth.", "No coupling reaches 0.01 meV, so its spins are as good as free, and there are no values.", "The remaining notes are on the crystal's structure and ground state.", "The magnetic order is undecided, since the lowest states are too close to rank with confidence."]}, "run_times": {"this_property": ["r²SCAN single point, 10 runs (spin-polarised): from 21 s (20 atoms, 32 k-points) to 58 s (40 atoms, 16 k-points) on 16 vCPUs (Intel Xeon), summing to 5.8 min.", "r²SCAN single point, 4 runs (20 atoms, spin-polarised): from 28 s (36 k-points) to 58 s (30 k-points) on 4 vCPUs (Intel Xeon), summing to 2.9 min.", "Together these used 1.7 vCPU-hours."]}}